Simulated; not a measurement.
{"formula": "Ni6Zn5Ge", "space_group": "Immm", "property": "plasma frequency and Fermi velocity", "method": {"name": "r²SCAN", "program": "The DFT code and BoltzTraP2 26.3.1", "known_error": "In our tests on 28 metals, its plasma frequencies missed the measured ones by 13% in the median and were mostly too high, most of all in the magnets Fe and FeSn, at 1.7 and 2.6 times the measured."}, "notes": ["BoltzTraP2 interpolated the bands from 1737 irreducible k-points. The sums over the Fermi surface are at 300 K, without spin–orbit coupling. The plasma frequency is Drude's, unscreened. All electrons are taken to have one mean free path λ, which isn't calculated. Correlations that make electrons heavier are left out."], "structure": {"cell": {"a": 3.793, "b": 6.516, "c": 11.326}, "sites": [["Ni", "4g", 0, 0.2673, 0], ["Ni", "8l", 0, 0.2411, 0.3363], ["Zn", "2b", 0, 0.5, 0.5], ["Zn", "4i", 0, 0, 0.1611], ["Zn", "4j", 0.5, 0, 0.3218], ["Ge", "2c", 0.5, 0.5, 0]], "relaxed_in": "r²SCAN", "starting_structure": "a guess, made by putting other elements into another crystal's structure, and relaxing or resizing it with learned potentials"}, "values": {"plasma_frequency_eV": 5.34, "rms_fermi_velocity_1e5_m_per_s": 5.89, "resistivity_times_mean_free_path_1e-16_ohm_m2": 11.3, "lowest_plasma_frequency_eV": 4.33, "highest_plasma_frequency_eV": 6.49, "resistivity_times_mean_free_path_along_best_axis_1e-16_ohm_m2": 7.96, "resistivity_times_mean_free_path_along_worst_axis_1e-16_ohm_m2": 16.4}, "ground_state": {"method": "r²SCAN", "program": "dft", "energy_above_hull_meV_per_atom": 0, "magnetic_order": "none"}, "notes_on_the_results": {"notes": ["The plasma frequency is 6.49 eV along b, 4.97 along a and 4.33 along c, with a root mean square of 5.34. On their own k-mesh, these sums have 0.37 states per eV and atom at the Fermi level.", "The resistivity times λ is 7.96 × 10⁻¹⁶ Ω m² along b, 12.8 along a and 16.4 along c, with a harmonic mean of 11.3."]}, "run_times": {"this_property": ["r²SCAN single point with band energies, 8 runs (12 atoms, 324 k-points): from 10 s (bands at 93 k-points) to 26 s (bands at 869 k-points) on 16 vCPUs (AMD EPYC), summing to 2.7 min.", "BoltzTraP2, band interpolation and Boltzmann transport, 4 runs (12 atoms, 7 bands): from 8 s (93 irreducible k-points) to 22 s (1,737 irreducible k-points) on 4 vCPUs (AMD EPYC), summing to 50 s.", "Together these used 47 vCPU-minutes."]}}